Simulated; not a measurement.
{"title": "Diffusion of Ge through CoSi₂, as an interstitial", "series": ["Ge in silicides, between the sites", "Guests in CoSi₂, between the sites"], "method": "Plane-wave PAW DFT in our DFT code, in a neutral periodic cell of the ideal crystal, of fixed size, at 0 K, with no zero-point energy or spin–orbit coupling. The learned potential PET-OMat-S 1.0 proposed starting structures, and gives none of the values. r²SCAN relaxed them with quicker settings: a 2×2×2 k-mesh, a smearing of 0.2 eV, coarser grids, larger cores for a host's late metals, and plane waves that fade out around 390 eV. r²SCAN's energies are single points at those structures, on a 5×5×5 mesh (interpolated from a coarser one) with that cutoff at 510 eV and a search for lower electronic and magnetic states, and are extrapolated from a smearing of 0.1 eV to none. PBEsol, RPBE and optB86b-vdW gave single points on the coarse mesh, with spin only where r²SCAN has moments and with those structures stretched to each one's own lattice, and take r²SCAN's correction for the mesh.", "search": "The potential found 28 forms and tried 124 paths between them. r²SCAN then made 24 relaxations, screened the saddles that could matter by single points, and made 10 climbing-image elastic bands, from bent starts. No saddle's vibrations were calculated. The search lets the guest push out a host atom that stays near, but adds no other defect to the ideal crystal. This is diffusion through the perfect lattice, while in a real film grain boundaries are often much faster.", "definitions": "The migration barrier is the highest saddle of the lowest path found on which the guest can travel without end, over the defect's lowest form. The highest saddle over the guest's own element is the solution energy plus the barrier. The guest comes from diamond-cubic Ge. A relaxation volume is by how much the defect would swell a free crystal, and directions are on the conventional cell's three axes.", "known_errors": "Interstitials' barriers in compounds haven't been checked against measurements. In tests, a final mesh 1.6 times as dense moved 9 barriers by 0.01 eV on average (0.4% of their size, and 0.03 eV at most), and 21 vacancies' formation energies by 0.03 eV on average (1.4% of their size, and 0.13 eV at most). Cells of twice the size moved 14 barriers by 0.09 eV on average (3.0% of their size, and 0.39 eV at most), and 12 vacancies' formation energies by 0.07 eV on average (2.3% of their size, and 0.29 eV at most). VASP in our DFT code's place moved 7 barriers by 0.01 eV on average (0.3% of their size, and 0.02 eV at most), and 4 vacancies' formation energies by 0.01 eV on average (0.3% of their size, and 0.02 eV at most). The search can miss a lower path or form. Of 53 routes that a test searched again, twice as hard and with other potentials, 4 ended with a saddle or a resting form over 0.1 eV lower, and 2 with one that much higher, by up to 23% of the barrier. ", "doubts": ["Some of these results are doubtful; see the notes after them."], "host": {"name": "CoSi₂", "structure": "fluorite", "space_group": "Fm-3m (225)", "r²SCAN lattice constants, Å": [5.316, 5.316, 5.316], "r²SCAN bulk modulus, GPa": 197, "supercell": "192 sites, at least 15.04 Å from their images", "formation energy, eV per atom": {"r²SCAN": -0.41, "PBEsol": -0.58, "RPBE": -0.41, "optB86b-vdW": -0.45}, "r²SCAN mean Bader charges, e": {"Co": -1.16, "Si": 0.58}, "r²SCAN chemical potentials, in eV from the pure elements'": {"Co-rich": {"Co": 0.0, "Si": -0.62}, "Si-rich": {"Co": -1.23, "Si": 0.0}}}, "values": {"migration barrier, eV": {"r²SCAN": 3.06, "PBEsol": 2.84, "RPBE": 2.65, "optB86b-vdW": 2.72}, "solution energy, eV": {"r²SCAN": 2.05, "PBEsol": 1.8, "RPBE": 1.97, "optB86b-vdW": 2.03}, "highest saddle over the guest's own element, eV": {"r²SCAN": 5.11, "PBEsol": 4.64, "RPBE": 4.62, "optB86b-vdW": 4.75}, "directions": "That barrier is for travel in all three dimensions.", "agreement": "r²SCAN, PBEsol, RPBE and optB86b-vdW put the migration barrier from 2.65 to 3.06 eV, a spread of 13% of r²SCAN's value."}, "rates": {"about": "Each is log₁₀ of a rate in s⁻¹, as ν exp(−E/kT) with that functional's energy. ν is 5.8 THz, the frequency in a sine-shaped well of the limiting hop's r²SCAN height, length and mass. That leaves out the entropy and the number of equivalent hops, which can add two or more decades, and an error of 0.1 eV is 0.75 decades at 400 °C.", "one interstitial's passages over the highest saddle": {"100 °C": {"r²SCAN": -28.6, "PBEsol": -25.6, "RPBE": -23.0, "optB86b-vdW": -24.0}, "400 °C": {"r²SCAN": -10.2, "PBEsol": -8.5, "RPBE": -7.1, "optB86b-vdW": -7.6}, "800 °C": {"r²SCAN": -1.6, "PBEsol": -0.6, "RPBE": 0.3, "optB86b-vdW": -0.0}}}, "the lowest form, in r²SCAN": {"form": "The guest is on a site of Co, 0.06 Å from its centre. An atom of Co (2.4 Å from the guest) lies off the sites, 2.34 Å from an atom of Si.", "guest's nearest atoms' distances, Å": {"Co": [2.4], "Si": [2.47, 2.47, 2.47, 2.48, 2.62, 2.62, 2.62, 2.63]}, "guest's Bader charge, e": -0.7, "guest's Bader volume, Å³": 17.1, "guest's moment, μB": 0.0, "relaxation volume, Å³": 14.5, "atoms around the guest (x y z from it, Å)": "Co 0.00 0.00 -2.40; Si 1.45 -1.45 1.37; Si -1.45 -1.45 1.38; Si -1.45 1.45 1.37; Si 1.46 1.46 1.38; Si 1.52 -1.53 -1.49; Si -1.53 1.52 -1.49; Si 1.53 1.53 -1.49; Si -1.53 -1.53 -1.49"}, "the highest saddle, in r²SCAN": {"on a hop in which": "an atom of Si moves 2.26 Å and an atom of Si moves 2.25 Å", "guest's nearest atoms' distances, Å": {"Co": [2.3, 2.34, 2.35, 2.41], "Si": [2.67, 2.68, 2.68, 2.69, 2.73, 2.79, 2.99]}, "guest's moment, μB": 0.0, "relaxation volume, Å³": 19.2, "atoms around the guest (x y z from it, Å)": "Co -1.37 1.31 1.31; Co 1.33 -1.37 1.36; Co 1.34 1.36 -1.37; Co -1.31 -1.40 -1.46; Si -0.03 2.67 -0.03; Si 2.68 -0.02 -0.02; Si -0.03 -0.02 2.68; Si -2.69 -0.05 -0.06; Si -0.02 0.17 -2.72; Si -0.03 -2.78 0.17; Si 0.75 -2.18 -1.91"}, "path": {"about": "Energies here are r²SCAN's with the quicker settings, over form A, which is the lowest with the final ones. These hops can be repeated without end, and each round advances the guest by 2.66 Å along [0 1 0] on average.", "forms": {"A": {"energy, eV": 0.0, "form": "The guest is on a site of Co, 0.06 Å from its centre. An atom of Co (2.4 Å from the guest) lies off the sites, 2.34 Å from an atom of Si."}, "B": {"energy, eV": 1.83, "form": "The guest is on a site of Si, 0.67 Å from its centre. Empty or shared site: Co (1.6 Å from the guest). An atom of Si (2.6 Å from the guest) lies off the sites, 2.34 Å from an atom of Co. An atom of Co (3.7 Å from the guest) lies off the sites, 2.32 Å from an atom of Si."}, "C": {"energy, eV": 1.32, "form": "The guest is on a site of Si, 0.2 Å from its centre. An atom of Si (2.5 Å from the guest) lies off the sites, 2.45 Å from an atom of Si."}, "D": {"energy, eV": 1.13, "form": "The guest is on a site of Si, 0.03 Å from its centre. An atom of Si (4.4 Å from the guest) lies off the sites, 2.45 Å from an atom of Co."}}, "hops": [{"from": "A", "to": "B", "in which": "an atom of Si moves 1.77 Å and the guest moves 1.6 Å", "top, eV": 2.03}, {"from": "B", "to": "C", "in which": "an atom of Co moves 2.45 Å", "top, eV": 2.81}, {"from": "C", "to": "D", "in which": "an atom of Si moves 2.26 Å and an atom of Si moves 2.25 Å", "top, eV": 3.11}, {"from": "D", "to": "C", "in which": "an atom of Si moves 2.26 Å and an atom of Si moves 2.25 Å", "top, eV": 3.11}, {"from": "C", "to": "B", "in which": "an atom of Co moves 2.45 Å", "top, eV": 2.81}, {"from": "B", "to": "A", "in which": "an atom of Si moves 1.77 Å and the guest moves 1.6 Å", "top, eV": 2.03}]}, "notes_on_the_results": {"doubts": ["With the quicker settings r²SCAN also found a structure 0.15 eV under the lowest interstitial, in which the defect has come apart or disordered the host. It isn't counted."]}, "run_times": ["r²SCAN relaxation of the perfect supercell, in our DFT code (192 atoms): 121 s on 16 vCPUs (AMD EPYC).", "r²SCAN single points at the full cutoff, on the fine mesh with a search for lower electronic states, and on the coarse mesh, in our DFT code, 4 runs (192 to 193 atoms): 898 to 1,748 s each on 32 vCPUs (AMD EPYC).", "single points in PBEsol, RPBE, optB86b-vdW, in our DFT code, 2 runs (192 to 193 atoms): 211 to 1,215 s each on 8 vCPUs (AMD EPYC).", "relaxations of a reference crystal or molecule in each functional, in our DFT code, 8 runs (2 to 8 atoms): 6 to 29 s each on 8 vCPUs (AMD EPYC).", "a search for forms and paths with the learned potential PET-OMat-S 1.0, which only proposes structures, 2 runs (193 atoms): 1,950 to 2,528 s each on 8 vCPUs (AMD EPYC, Intel Xeon).", "a stretch of the search for the lowest path, which is many r²SCAN relaxations and elastic bands, in our DFT code, 4 runs (193 atoms): 17 to 4,383 s each on 16 vCPUs (AMD EPYC, AMD EPYC 9755, Intel Xeon)."]}